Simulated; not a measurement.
{"formula": "FrYTe4", "space_group": "P4/nbm", "property": "Bader charges", "method": {"name": "r²SCAN+rVV10, with Bader's analysis of the density", "program": "our DFT code", "known_error": "In our tests on over 100 crystals, our DFT code's and VASP's mean charges of an element differed by 0.01 e in the median, and by about 0.3 e at most, in perchlorates, where our DFT code's match a calculation with all the electrons."}, "notes": ["A Bader charge is not an oxidation state: in a salt it's usually smaller, and in an alloy it also counts how the atoms share the space.", "Our own script averages the atoms' charges, and gives any maximum of the density on a bond between two like atoms of a non-metal or metalloid to those atoms.", "The values leave out spin–orbit coupling.", "The remaining notes are on the crystal's structure and ground state.", "Nearly all the compounds of Fr from which the hull is built are copies of like elements' compounds, so a missing competing phase is likelier than usual."], "caution": "The crystal's structure or ground state is in some doubt; see the notes after the results.", "values": {"mean_charges_e": {"Fr": 0.78, "Y": 1.82, "Te": -0.65}, "mean_basin_volumes_Å3": {"Fr": 45.7, "Y": 16.4, "Te": 40.1}}, "structure": {"origin_choice": 2, "cell": {"a": 6.865, "c": 9.573}, "sites": [["Fr", "2a", 0.25, 0.25, 0], ["Y", "2b", 0.25, 0.25, 0.5], ["Te", "8m", 0.1058, 0.8942, 0.3103]], "relaxed_in": "r²SCAN+rVV10", "starting_structure": "a guess, made by putting other elements into another crystal's structure, with its cell estimated from like compounds, by learned potentials and a fit to DFT's volumes"}, "ground_state": {"method": "r²SCAN+rVV10", "program": "our DFT code", "energy_above_hull_meV_per_atom": 0, "magnetic_order": "none"}, "notes_on_the_results": {"notes": ["The remaining notes are on the crystal's structure and ground state.", "In r²SCAN+rVV10, a gap as narrow as this crystal's is often half the real one, or less."]}, "run_times": {"this_property": ["Our DFT code, r²SCAN+rVV10 single point with Bader charges (12 atoms, 96 k-points): 44 s on 4 vCPUs (Intel Xeon)."]}}